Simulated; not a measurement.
{"series": "Local modes of Be_Ga–Te_As(0) across hosts", "what_changes": "the host", "about": "These values are gathered from the members' own records, and the series may have further members that aren't given here. A pair of members is compared in the methods that have both. The methods disagree on it if two put it in opposite orders, each by more than any stated margin, and it's otherwise too close to tell if one is within that margin. Signs are counted likewise. A percentage is null where the mean size is within the margin. Agreement between methods doesn't show that they're right.", "quantities": [{"quantity": "the harmonic wavenumber of the highest local vibrational mode of the defect's light atoms and their neighbours, in cm⁻¹", "methods_and_checks": ["Plane-wave PAW DFT in VASP, by finite displacements, in cells of 64 to 224 sites. Each method relaxes the defect itself, on one fixed lattice. A mode counts as local only outside the host's phonon bands, so a defect with none may still vibrate faster than one whose mode lies in a gap between them. Another method's value is for the mode that is highest in r²SCAN, though it may not be that method's own highest. It's r²SCAN's value times their ratio, which may be from a smaller cell or fewer k-points. A small v is a vacancy. For modes of heavier atoms, r²SCAN passed a check against 45 measured lines in semiconductors, with none in an oxide. It found no mode for one. Its harmonic values of the rest were 2.0% off on average and 9% at worst, and its changes between defects in one host were 8% off, with the right sign in 269 of the 270 that were over 3%. HSE06 was about 2% off, and PBEsol and RPBE 3 to 4% too low."], "members": [{"member": "In₀.₅Ga₀.₅As, with In and Ga in alternate (001) planes (the real alloy is mostly random)", "note": "In r²SCAN it lies 74% above the host's phonon bands. The light atom with the largest share is Be (93%), which is nearest to As at 2.28 Å and As at 2.30 Å.", "r²SCAN": 465.0, "HSE06": 475.0, "PBEsol": 462.0, "RPBE": 489.0}, {"member": "zinc-blende GaAs", "note": "In r²SCAN it lies 75% above the host's phonon bands. The light atom with the largest share is Be (93%), which is nearest to As at 2.27 Å and As at 2.27 Å.", "r²SCAN": 499.0, "HSE06": 501.0, "PBEsol": 498.0, "RPBE": 515.0}], "agreement": {"margin": 10.0, "all methods": {"on_each_member's_sign": {"agree": 2, "disagree": 0}, "on_each_pair's_order": {"agree": 1, "disagree": 0}}, "HSE06 against r²SCAN": {"on_each_member's_sign": {"agree": 2, "disagree": 0}, "on_each_pair's_order": {"agree": 1, "disagree": 0}, "mean_difference": 6.0, "mean_absolute_difference_as_percent_of_the_mean_size": 1.2, "mean_absolute_difference_in_changes_between_members_as_percent_of_their_mean_size": 23.5}, "PBEsol against r²SCAN": {"on_each_member's_sign": {"agree": 2, "disagree": 0}, "on_each_pair's_order": {"agree": 1, "disagree": 0}, "mean_difference": -2.0, "mean_absolute_difference_as_percent_of_the_mean_size": 0.4, "mean_absolute_difference_in_changes_between_members_as_percent_of_their_mean_size": 5.9}, "RPBE against r²SCAN": {"on_each_member's_sign": {"agree": 2, "disagree": 0}, "on_each_pair's_order": {"agree": 1, "disagree": 0}, "mean_difference": 20.0, "mean_absolute_difference_as_percent_of_the_mean_size": 4.1, "mean_absolute_difference_in_changes_between_members_as_percent_of_their_mean_size": 23.5}}}]}